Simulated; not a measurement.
{"material": "F-43m BN(110) on Fm-3m SrS(100)", "family": "junctions of semiconductors and insulators", "design": {"substrate": "SrS", "film": "BN F-43m", "fit": 1}, "method": "One abrupt interface between two stoichiometric slabs in vacuum, at 0 K, with the film strained to the substrate. Indices are on the axes of each space group's standard setting. Each crystal was relaxed beforehand in r²SCAN+rVV10 in VASP. The learned potential PET-MAD ranked its faces and endings, and with D3 chose the arrangement, and but for magnetic metals and some other magnets set the film's thinning and inner displacements and each slab's far face, which DFT holds as they are. r²SCAN+rVV10 in our DFT code (PAW, 480 eV, dipole correction) relaxed up to 6 Å on each side of the interface, and the same atoms of each slab alone, for up to three pairs of endings. The values are those of the pair with the highest work of separation less the cost of its two cuts, which is the potential's less what the bare slabs gain in DFT. Band edges are those of the unstrained bulk crystals in HSE06, plus any spin–orbit shift from r²SCAN in VASP, lined up by the atoms' potentials in each slab's middle, and followed to the interface along any field there.", "check_against_measurements": {"summary": "The valence offsets were compared with published measurements on 103 pairs, whatever face was measured, and the conduction offsets on 40, many of them derived from measured gaps. They were 0.91 and 0.93 eV off (root mean square). Half of the valence offsets were within 0.38 eV, but 19 missed by over 1 eV, and the worst by 3.9 eV. Sorted afterwards, those with a face that is said to be made neutral by a partly filled plane, or with a warning of a field, did no better than predicting no change, and those with a gap of over 6 eV were about 1.2 eV off. The work and the dipole are unchecked. About a fifth of the library was added after this comparison: most of its magnets, ordered alloys and semimetals, every crystal of over 24 atoms, and those with Pr, Nd or a noble gas.", "properties": {"valence offset": {"bar": "missed, with a mean error in a change of 0.92 eV, against a bar of 0.35 and 1.76 for predicting no change", "least_change_taken_as_resolved": "0.95 eV"}, "conduction offset": {"bar": "missed, with a mean error in a change of 0.70 eV, against a bar of 0.35 and 1.42 for predicting no change", "least_change_taken_as_resolved": "0.95 eV"}}}, "known_limit": "Our DFT code often warns that a k-mesh, which is shifted off Γ, lacks the crystal's symmetry. For 107 bulk crystals with that warning, the HSE06 gaps were within 0.1 eV of VASP's. Its effect on the slabs is untested.", "warnings": ["Nothing tests how far the two crystals would react in time, or whether this interface could be grown. Other faces, endings or oxygen contents can give very different values."], "substrate": {"formula": "SrS", "space_group": "Fm-3m", "lattice_lengths_A": [6.025, 6.025, 6.025], "face": "(100)", "cells_in_the_ending": 1, "outer_planes_before_relaxing": "SrS, SrS at 3.0 Å", "on_the_relaxed_bare_face": "each element's outermost atom lies at a depth of 0.0 Å for S and 0.0 Å for Sr", "hse06_gap_eV": 3.42, "r2scan_rvv10_gap_without_spin_orbit_coupling_eV": 2.86, "spin_orbit_coupling_included": true, "bare_ionisation_energy_eV": 5.1, "bare_electron_affinity_eV": 1.68}, "film": {"formula": "BN", "space_group": "F-43m", "lattice_lengths_A": [3.611, 3.611, 3.611], "face": "(110)", "cells_in_the_ending": 1, "outer_planes_before_relaxing": "BN, BN at 1.3 Å, BN at 2.6 Å", "on_the_relaxed_bare_face": "each element's outermost atom lies at a depth of 0.0 Å for N and 0.2 Å for B", "note": "The lattice lengths are the unstrained crystal's, and the bare levels the strained film's.", "hse06_gap_eV": 5.79, "r2scan_rvv10_gap_without_spin_orbit_coupling_eV": 4.96, "spin_orbit_coupling_included": false, "bare_ionisation_energy_eV": 7.98, "bare_electron_affinity_eV": 2.19}, "fit": "6 cells of BN(110) on 3 of SrS(100), with [1-1-2] along [011], in 54.4 Å² and 168 atoms; the film is strained by +2.2% and −3.7% in the plane and +0.5% along its normal", "values": {"valence_offset_eV": -2.62, "conduction_offset_eV": -0.25, "work_of_separation_J_per_m2": 0.34, "shortest_distance_across_A": 3.11, "interface_dipole_eV": 0.26, "alignment": "staggered (type II), with the lower conduction edge in BN and the higher valence edge in SrS"}, "standard_errors": {}, "definitions": {"valence_offset_eV": "The film's valence edge less the substrate's.", "conduction_offset_eV": "The film's conduction edge less the substrate's.", "work_of_separation_J_per_m2": "The energy to part the interface into two relaxed slabs, with the film still strained.", "shortest_distance_across_A": "The shortest distance between an atom of the substrate and one of the film.", "interface_dipole_eV": "How far joining raises the film's levels against the substrate's, from where a common vacuum level puts them."}, "search": ["the learned potential PET-MAD, with D3's dispersion, relaxed 32 placings, and has a work of separation of 0.51 J/m² for this one", "SrS ends, before relaxing and in one cell of its face, in SrS, SrS at 3.0 Å", "BN ends, before relaxing and in one cell of its face, in BN, BN at 1.3 Å, BN at 2.6 Å"], "other_endings": [], "bonding": "shortest distance across 3.11 Å (N–Sr, the film's atom first); contacts within 1.17 times their covalent radii and 0.7 Å of both atoms' shortest: N–Sr 1.8 per nm² at 3.11 Å", "structure": {"cell_A": [[4.26, 0.0, 0.0], [0.0, 12.781, 0.0], [0.0, 0.0, 44.8]], "symbols": "Sr S Sr S Sr S Sr S Sr S Sr S Sr S Sr S Sr S Sr S Sr S Sr S Sr S Sr S Sr S Sr S Sr S Sr S B N B N B N B N B N B N B N B N B N B N B N B N B N B N B N B N B N B N B N B N B N B N B N B N B N B N B N B N B N B N B N B N B N B N B N B N B N B N B N B N B N B N B N B N B N B N B N B N B N B N B N B N B N B N B N B N B N B N B N B N B N B N B N B N B N B N", "substrate_atoms": 36, "positions_from_the_learned_potential_A": [[2.13, 2.13, 7.02], [0.0, 4.26, 6.97], [0.0, 0.0, 9.96], [2.13, 2.13, 9.98], [2.13, 2.13, 12.98], [0.0, 0.0, 12.98], [0.0, 0.0, 16.0], [2.13, 2.13, 16.0], [2.13, 2.13, 19.05], [0.0, 0.01, 18.98], [4.25, 0.01, 22.05], [2.14, 2.13, 21.99], [2.13, 6.39, 7.02], [0.0, 8.52, 6.97], [0.0, 4.26, 9.96], [2.13, 6.39, 9.98], [2.13, 6.39, 12.98], [-0.0, 4.26, 12.98], [-0.0, 4.26, 16.0], [2.13, 6.39, 16.0], [2.13, 6.4, 19.04], [0.0, 4.25, 18.99], [0.05, 4.24, 22.09], [2.1, 6.4, 21.93], [2.13, 10.65, 7.02], [0.0, 0.0, 6.97], [0.0, 8.52, 9.96], [2.13, 10.65, 9.98], [2.13, 10.65, 12.98], [-0.0, 8.52, 12.98], [-0.0, 8.52, 16.0], [2.13, 10.65, 16.0], [2.14, 10.64, 19.04], [4.26, 8.52, 18.97], [4.24, 8.52, 22.09], [2.18, 10.65, 21.94], [3.89, 12.7, 37.6], [4.06, 1.35, 37.83], [3.33, 1.94, 36.58], [1.92, 1.39, 36.56], [1.2, 1.94, 35.23], [4.04, 1.4, 35.25], [3.33, 1.94, 33.98], [1.91, 1.4, 33.98], [4.04, 12.59, 32.69], [4.04, 1.4, 32.69], [3.33, 1.94, 31.41], [1.91, 1.4, 31.41], [1.2, 1.94, 30.13], [4.04, 1.4, 30.13], [3.33, 1.94, 28.84], [1.91, 1.4, 28.84], [1.2, 1.94, 27.59], [4.04, 1.4, 27.56], [3.34, 1.93, 26.25], [1.93, 1.39, 26.24], [1.06, 2.04, 25.2], [4.09, 1.33, 24.98], [1.05, 2.05, 37.6], [1.22, 3.48, 37.83], [0.49, 4.07, 36.58], [3.34, 3.52, 36.56], [2.62, 4.07, 35.23], [1.19, 3.53, 35.25], [0.49, 4.07, 33.98], [3.33, 3.53, 33.98], [1.2, 1.94, 32.69], [1.2, 3.53, 32.69], [0.49, 4.07, 31.41], [3.33, 3.53, 31.41], [2.62, 4.07, 30.13], [1.2, 3.53, 30.13], [0.49, 4.07, 28.84], [3.33, 3.53, 28.84], [2.62, 4.06, 27.59], [1.2, 3.53, 27.56], [0.49, 4.07, 26.26], [3.34, 3.51, 26.26], [2.47, 4.17, 25.24], [1.22, 3.49, 24.97], [3.89, 6.31, 37.6], [4.06, 7.74, 37.83], [3.33, 8.33, 36.58], [1.92, 7.78, 36.56], [1.2, 8.33, 35.23], [4.04, 7.79, 35.25], [3.33, 8.33, 33.98], [1.91, 7.79, 33.98], [4.04, 6.2, 32.69], [4.04, 7.79, 32.69], [3.33, 8.33, 31.41], [1.91, 7.79, 31.41], [1.2, 8.33, 30.13], [4.04, 7.79, 30.13], [3.33, 8.33, 28.84], [1.91, 7.79, 28.84], [1.21, 8.33, 27.59], [4.04, 7.79, 27.56], [3.34, 8.33, 26.26], [1.93, 7.77, 26.26], [1.07, 8.43, 25.24], [4.09, 7.74, 24.96], [2.47, 4.18, 37.6], [2.64, 5.61, 37.83], [1.91, 6.2, 36.58], [0.5, 5.65, 36.56], [4.04, 6.2, 35.23], [2.61, 5.66, 35.25], [1.91, 6.2, 33.98], [0.49, 5.66, 33.98], [2.62, 4.07, 32.69], [2.62, 5.66, 32.69], [1.91, 6.2, 31.41], [0.49, 5.66, 31.41], [4.04, 6.2, 30.13], [2.62, 5.66, 30.13], [1.91, 6.2, 28.84], [0.49, 5.66, 28.84], [4.04, 6.2, 27.59], [2.62, 5.66, 27.56], [1.92, 6.19, 26.26], [0.51, 5.65, 26.26], [3.9, 6.3, 25.23], [2.67, 5.59, 25.0], [1.05, 8.44, 37.6], [1.22, 9.87, 37.83], [0.49, 10.46, 36.58], [3.34, 9.91, 36.56], [2.62, 10.46, 35.23], [1.19, 9.92, 35.25], [0.49, 10.46, 33.98], [3.33, 9.92, 33.98], [1.2, 8.33, 32.69], [1.2, 9.92, 32.69], [0.49, 10.46, 31.41], [3.33, 9.92, 31.41], [2.62, 10.46, 30.13], [1.2, 9.92, 30.13], [0.49, 10.46, 28.84], [3.33, 9.92, 28.84], [2.62, 10.46, 27.59], [1.2, 9.92, 27.56], [0.49, 10.45, 26.26], [3.34, 9.91, 26.25], [2.47, 10.56, 25.2], [1.23, 9.86, 24.98], [2.47, 10.57, 37.6], [2.64, 12.0, 37.83], [1.91, 12.59, 36.58], [0.5, 12.04, 36.56], [4.04, 12.59, 35.23], [2.61, 12.05, 35.25], [1.91, 12.59, 33.98], [0.49, 12.05, 33.98], [2.62, 10.46, 32.69], [2.62, 12.05, 32.69], [1.91, 12.59, 31.41], [0.49, 12.05, 31.41], [4.04, 12.59, 30.13], [2.62, 12.05, 30.13], [1.91, 12.59, 28.84], [0.49, 12.05, 28.84], [4.04, 12.59, 27.59], [2.62, 12.05, 27.56], [1.91, 12.59, 26.26], [0.51, 12.03, 26.27], [3.9, 12.68, 25.25], [2.65, 12.0, 24.98]], "relaxed_positions_A": [[2.13, 2.13, 7.02], [0.0, 4.26, 6.97], [0.0, 0.0, 9.96], [2.13, 2.13, 9.98], [2.13, 2.13, 12.98], [0.0, 0.0, 12.98], [0.0, 0.0, 16.0], [2.13, 2.13, 16.0], [2.13, 2.13, 19.02], [0.0, 0.01, 19.01], [4.25, 0.0, 21.96], [2.12, 2.11, 22.07], [2.13, 6.39, 7.02], [0.0, 8.52, 6.97], [0.0, 4.26, 9.96], [2.13, 6.39, 9.98], [2.13, 6.39, 12.98], [0.0, 4.26, 12.98], [0.0, 4.26, 16.0], [2.13, 6.39, 16.0], [2.13, 6.4, 19.0], [-0.0, 4.24, 19.02], [0.03, 4.26, 21.97], [2.09, 6.41, 21.95], [2.13, 10.65, 7.02], [0.0, 0.0, 6.97], [0.0, 8.52, 9.96], [2.13, 10.65, 9.98], [2.13, 10.65, 12.98], [0.0, 8.52, 12.98], [0.0, 8.52, 16.0], [2.13, 10.65, 16.0], [2.13, 10.64, 19.0], [4.26, 8.52, 18.99], [4.24, 8.52, 21.98], [2.18, 10.64, 21.96], [3.9, 12.7, 37.62], [4.08, 1.36, 37.84], [3.34, 1.94, 36.59], [1.93, 1.39, 36.57], [1.21, 1.94, 35.25], [4.05, 1.41, 35.27], [3.35, 1.94, 33.99], [1.92, 1.41, 33.99], [4.06, 12.59, 32.71], [4.05, 1.41, 32.71], [3.35, 1.94, 31.42], [1.92, 1.41, 31.42], [1.22, 1.94, 30.14], [4.05, 1.41, 30.14], [3.35, 1.94, 28.86], [1.92, 1.41, 28.86], [1.21, 1.94, 27.58], [4.05, 1.41, 27.58], [3.33, 1.95, 26.24], [1.93, 1.4, 26.26], [1.08, 2.05, 25.17], [4.08, 1.35, 25.0], [1.06, 2.05, 37.62], [1.24, 3.49, 37.84], [0.5, 4.07, 36.59], [3.35, 3.52, 36.57], [2.63, 4.07, 35.25], [1.21, 3.54, 35.27], [0.51, 4.07, 33.99], [3.34, 3.54, 33.99], [1.22, 1.94, 32.71], [1.21, 3.54, 32.71], [0.51, 4.07, 31.42], [3.34, 3.54, 31.42], [2.64, 4.07, 30.14], [1.21, 3.54, 30.14], [0.51, 4.07, 28.86], [3.34, 3.54, 28.86], [2.63, 4.07, 27.6], [1.2, 3.54, 27.58], [0.49, 4.08, 26.26], [3.34, 3.53, 26.28], [2.47, 4.18, 25.23], [1.22, 3.51, 25.0], [3.9, 6.31, 37.62], [4.08, 7.75, 37.84], [3.34, 8.33, 36.59], [1.93, 7.78, 36.57], [1.21, 8.33, 35.25], [4.05, 7.8, 35.27], [3.35, 8.33, 33.99], [1.92, 7.8, 33.99], [4.06, 6.2, 32.71], [4.05, 7.8, 32.71], [3.35, 8.33, 31.42], [1.92, 7.8, 31.42], [1.22, 8.33, 30.14], [4.05, 7.8, 30.14], [3.35, 8.33, 28.86], [1.92, 7.8, 28.86], [1.21, 8.33, 27.59], [4.05, 7.8, 27.58], [3.33, 8.34, 26.25], [1.93, 7.79, 26.27], [1.07, 8.44, 25.23], [4.08, 7.75, 24.99], [2.48, 4.18, 37.62], [2.66, 5.62, 37.84], [1.92, 6.2, 36.59], [0.51, 5.65, 36.57], [4.05, 6.2, 35.25], [2.63, 5.67, 35.27], [1.93, 6.2, 33.99], [0.5, 5.67, 33.99], [2.64, 4.07, 32.71], [2.63, 5.67, 32.71], [1.93, 6.2, 31.42], [0.5, 5.67, 31.42], [4.06, 6.2, 30.14], [2.63, 5.67, 30.14], [1.93, 6.2, 28.86], [0.5, 5.67, 28.86], [4.06, 6.2, 27.59], [2.63, 5.67, 27.58], [1.92, 6.21, 26.25], [0.51, 5.66, 26.28], [3.91, 6.31, 25.23], [2.67, 5.61, 25.03], [1.06, 8.44, 37.62], [1.24, 9.88, 37.84], [0.5, 10.46, 36.59], [3.35, 9.91, 36.57], [2.63, 10.46, 35.25], [1.21, 9.93, 35.27], [0.51, 10.46, 33.99], [3.34, 9.93, 33.99], [1.22, 8.33, 32.71], [1.21, 9.93, 32.71], [0.51, 10.46, 31.42], [3.34, 9.93, 31.42], [2.64, 10.46, 30.14], [1.21, 9.93, 30.14], [0.51, 10.46, 28.86], [3.34, 9.93, 28.86], [2.62, 10.46, 27.59], [1.2, 9.93, 27.58], [0.48, 10.46, 26.25], [3.33, 9.92, 26.26], [2.47, 10.57, 25.18], [1.21, 9.87, 25.02], [2.48, 10.57, 37.62], [2.66, 12.01, 37.84], [1.92, 12.59, 36.59], [0.51, 12.04, 36.57], [4.05, 12.59, 35.25], [2.63, 12.06, 35.27], [1.93, 12.59, 33.99], [0.5, 12.06, 33.99], [2.64, 10.46, 32.71], [2.63, 12.06, 32.71], [1.93, 12.59, 31.42], [0.5, 12.06, 31.42], [4.06, 12.59, 30.14], [2.63, 12.06, 30.14], [1.93, 12.59, 28.86], [0.5, 12.06, 28.86], [4.05, 12.59, 27.6], [2.63, 12.06, 27.58], [1.92, 12.6, 26.25], [0.51, 12.05, 26.28], [3.9, 12.7, 25.25], [2.66, 12.02, 25.01]], "largest_force_eV_per_A": 0.246}, "run_times": ["structure search with the learned potential PET-MAD and D3 (168 atoms): 614 s on 16 vCPUs (AMD EPYC).", "r²SCAN+rVV10 potentials and edges of a bulk crystal in our DFT code, 2 runs (2 atoms): 4 to 5 s each on 16 vCPUs (AMD EPYC).", "HSE06 band edges of a bulk crystal in our DFT code, 2 runs (2 atoms): 4 to 6 s each on 16 vCPUs (AMD EPYC).", "r²SCAN+rVV10 relaxation of a slab in our DFT code, 3 runs (36 to 168 atoms): 20 to 534 s each on 16 vCPUs (AMD EPYC).", "r²SCAN+rVV10 single point of a slab in our DFT code, 3 runs (36 to 168 atoms): 31 to 79 s each on 16 vCPUs (AMD EPYC, Intel Xeon)."]}